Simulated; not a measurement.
{"title": "In dissolved in ordered Ta₄N₃", "series": ["Guests in ordered Ta₄N₃, between the sites", "Guests in ordered Ta₄N₃, on the N site", "Guests in ordered Ta₄N₃, on the Ta site", "In in conducting nitrides, between the sites", "In in conducting nitrides, on a metal's site", "In in conducting nitrides, on a non-metal's site"], "method": "Plane-wave PAW DFT in our DFT code, in a neutral periodic cell of the ideal crystal, of fixed size, at 0 K, with no zero-point energy or spin–orbit coupling. The learned potentials PET-MAD-S 1.6 and PET-OMat-S 1.0 proposed starting structures, and give none of the values. r²SCAN relaxed them with quicker settings: a 2×2×2 k-mesh, a smearing of 0.2 eV, coarser grids, larger cores for a host's late metals, and plane waves that fade out around 390 eV. r²SCAN's energies are single points at those structures, on a 6×6×6 mesh (interpolated from a coarser one) with that cutoff at 510 eV and a search for lower electronic and magnetic states, and are extrapolated from a smearing of 0.1 eV to none. PBEsol, RPBE and optB86b-vdW gave single points on the coarse mesh, with spin only where r²SCAN has moments and with those structures stretched to each one's own lattice, and take r²SCAN's correction for the mesh. Tantalum has 13 valence electrons.", "definitions": "A solution energy is that of putting one guest atom in the crystal, and is positive where that costs energy. The guest comes from body-centred tetragonal In. A removed host atom joins its own pure element (body-centred cubic Ta; N₂ gas), so energies for different sites aren't for one equilibrium. A relaxation volume is by how much the defect would swell the crystal at a fixed shape (which the bulk modulus also assumes), from the cell's pressure. The strain energy is roughly what that swelling would take off the solution energy, and hasn't been taken off.", "known_errors": "These solution energies haven't been checked against measurements. In tests, a final mesh 1.6 times as dense moved 9 solution energies by 0.03 eV on average (0.9% of their size, and 0.06 eV at most). Cells of twice the size moved 15 solution energies by 0.05 eV on average (1.4% of their size, and 0.19 eV at most). VASP in our DFT code's place moved 9 solution energies by 0.01 eV on average (0.3% of their size, and 0.03 eV at most).", "host": {"name": "ordered Ta₄N₃", "structure": "Nb₄N₃ type, which is rock salt with ordered vacancies on a quarter of the nitrogen sites", "space_group": "I4/mmm (139)", "r²SCAN lattice constants, Å": [4.381, 4.381, 8.578], "r²SCAN bulk modulus, GPa": 324, "supercell": "112 sites, at least 12.26 Å from their images", "formation energy, eV per atom": {"r²SCAN": -1.06, "PBEsol": -1.1, "RPBE": -0.75, "optB86b-vdW": -1.09}, "r²SCAN mean Bader charges, e": {"Ta": 1.41, "N": -1.89}}, "sites": {"on the Ta site": {"solution energy, eV": {"against pure Ta": {"r²SCAN": 3.4, "PBEsol": 3.7, "RPBE": 3.5, "optB86b-vdW": 3.6}}, "agreement": "r²SCAN, PBEsol, RPBE and optB86b-vdW put it from 3.40 to 3.70 eV, a spread of 9% of r²SCAN's value.", "in r²SCAN": {"guest's nearest atoms' distances, Å": {"N": [2.28, 2.28, 2.28, 2.28, 2.73], "Ta": [2.81, 2.81, 2.81, 2.81]}, "guest's Bader charge, e": 1.03, "guest's Bader volume, Å³": 13.1, "guest's moment, μB": 0.0, "relaxation volume, Å³": 4.1, "those distances in the perfect crystal, Å": {"N": [2.2, 2.2, 2.2, 2.2, 2.3]}, "guest's distance from the site, Å": 0.4, "largest move of a host atom, Å": 0.11, "strain energy of the fixed cell, eV": 0.01, "atoms around the guest (x y z from it, Å)": "N 0.00 2.21 0.57; N -2.21 0.00 0.57; N 2.21 0.00 0.57; N 0.00 -2.21 0.57; N 0.00 0.00 2.73; Ta 0.00 -2.29 -1.63; Ta -2.29 0.00 -1.63; Ta 2.29 0.00 -1.63; Ta 0.00 2.29 -1.63; Ta 2.21 2.21 0.71; Ta 2.21 -2.21 0.71; Ta -2.21 -2.21 0.71; Ta -2.21 2.21 0.71; Ta 0.00 2.18 2.69; Ta 2.18 0.00 2.69; Ta 0.00 -2.18 2.69; Ta -2.18 0.00 2.69; N 2.20 2.20 -1.60; N -2.20 2.20 -1.60; N 2.20 -2.20 -1.60; N -2.20 -2.20 -1.60", "each Wyckoff site's energy over the lowest, with the quicker settings, eV": [["4c", 0.58], ["4e", 0.0]]}}, "on the N site": {"solution energy, eV": {"against pure N": {"r²SCAN": 10.47, "PBEsol": 10.69, "RPBE": 9.73, "optB86b-vdW": 10.45}}, "agreement": "r²SCAN, PBEsol, RPBE and optB86b-vdW put it from 9.73 to 10.69 eV, a spread of 9% of r²SCAN's value.", "in r²SCAN": {"guest's nearest atoms' distances, Å": {"Ta": [2.5, 2.5, 2.5, 2.5, 2.55, 2.55], "N": [3.11, 3.11, 3.11, 3.11, 3.11, 3.12, 3.12, 3.12]}, "guest's Bader charge, e": -0.94, "guest's Bader volume, Å³": 17.8, "guest's moment, μB": 0.0, "relaxation volume, Å³": 20.1, "those distances in the perfect crystal, Å": {"Ta": [2.19, 2.19, 2.19, 2.19, 2.3, 2.3]}, "guest's distance from the site, Å": 0.0, "largest move of a host atom, Å": 0.31, "strain energy of the fixed cell, eV": 0.31, "atoms around the guest (x y z from it, Å)": "Ta 0.00 -2.50 0.00; Ta -2.50 0.00 0.00; Ta 0.00 2.50 0.00; Ta 2.50 0.00 0.00; Ta 0.00 0.00 2.55; Ta 0.00 0.00 -2.55; N 0.00 -2.22 2.18; N 0.00 -2.22 -2.18; N -2.22 0.00 2.18; N -2.22 0.00 -2.18; N 2.22 0.00 -2.18; N 2.22 0.00 2.18; N 0.00 2.22 2.18; N 0.00 2.22 -2.19", "each Wyckoff site's energy over the lowest, with the quicker settings, eV": [["2a", 0.0], ["4d", 1.97]]}}, "added, as an interstitial": {"solution energy, eV": {"r²SCAN": 8.92, "PBEsol": 8.51, "RPBE": 8.66, "optB86b-vdW": 8.43}, "agreement": "r²SCAN, PBEsol, RPBE and optB86b-vdW put it from 8.43 to 8.92 eV, a spread of 5% of r²SCAN's value.", "in r²SCAN": {"form": "The guest lies off the sites, 1.99 Å from the nearest.", "guest's nearest atoms' distances, Å": {"Ta": [2.48, 2.48, 2.49, 2.52, 2.52, 2.54], "N": [3.0, 3.01, 3.06, 3.06, 3.08, 3.08, 3.08, 3.08, 3.17, 3.17, 3.18, 3.18]}, "guest's Bader charge, e": -0.69, "guest's Bader volume, Å³": 16.9, "guest's moment, μB": 0.0, "relaxation volume, Å³": 21.1, "atoms around the guest (x y z from it, Å)": "Ta 0.28 0.00 -2.46; Ta 0.27 0.00 2.46; Ta -2.49 0.00 0.00; Ta 0.09 -2.51 0.00; Ta 0.09 2.51 0.00; Ta 2.54 0.00 0.00; N -2.10 0.00 -2.15; N -2.10 0.00 2.15; N -2.13 2.20 0.00; N -2.13 -2.20 0.00; N 0.08 2.20 -2.15; N 0.08 2.20 2.15; N 0.08 -2.20 -2.15; N 0.08 -2.20 2.15; N 2.28 2.21 0.00; N 2.28 -2.21 0.00; N 2.36 0.00 -2.14; N 2.36 0.00 2.14", "strain energy of the fixed cell, eV": 0.34}}}, "notes_on_the_results": {"doubts": ["In r²SCAN this ideal crystal would gain by forming vacancies at any chemical potentials, so a real one probably differs from it, and nothing is given for an equilibrium."]}, "run_times": ["r²SCAN relaxation of the perfect supercell, in our DFT code (112 atoms): 73 s on 16 vCPUs (AMD EPYC).", "r²SCAN single points at the full cutoff, on the fine mesh with a search for lower electronic states, and on the coarse mesh, in our DFT code (112 atoms): 1,028 s on 16 vCPUs (AMD EPYC).", "single points in PBEsol, RPBE, optB86b-vdW, in our DFT code (112 atoms): 108 s on 8 vCPUs (AMD EPYC).", "relaxations of a reference crystal or molecule in each functional, in our DFT code, 8 runs (1 to 7 atoms): 5 to 128 s each on 8 vCPUs (AMD EPYC).", "a search for single sites' forms with the learned potential PET-MAD-S 1.6, which only proposes structures, 2 runs (112 atoms): 143 to 198 s each on 4 vCPUs (AMD EPYC, Intel Xeon).", "r²SCAN relaxations of one site, in our DFT code, 2 runs (112 atoms): 200 to 283 s each on 8 vCPUs (AMD EPYC 9755).", "r²SCAN single points at the full cutoff, on the fine mesh with a search for lower electronic states, and on the coarse mesh, in our DFT code, 8 runs (112 to 113 atoms): 43 to 64 s each on one H100.", "single points in PBEsol, RPBE, optB86b-vdW, in our DFT code, 3 runs (112 to 113 atoms): 10 to 45 s each on one H100.", "a search for forms and paths with the learned potential PET-MAD-S 1.6, which only proposes structures, 2 runs (113 atoms): 3,998 to 4,408 s each on 8 vCPUs (AMD EPYC, Intel Xeon).", "a stretch of the search for the lowest path, which is many r²SCAN relaxations and elastic bands, in our DFT code, 3 runs (113 atoms): 516 to 1,092 s each on one H100.", "a search for forms and paths with the learned potential PET-OMat-S 1.0, which only proposes structures (113 atoms): 5,020 s on 8 vCPUs (Intel Xeon)."]}